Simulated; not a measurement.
{"series": "Adsorption of the chlorosilanes on bare β-Si₃N₄(10-10), beyond DFT", "what_changes": "the number of Cl", "about": "These values are gathered from the members' own records, and the series may have further members that aren't given here. A pair of members is compared in the methods that have both. The methods disagree on it if two put it in opposite orders, each by more than any stated margin, and it's otherwise too close to tell if one is within that margin. Signs are counted likewise. A percentage is null where the mean size is within the margin. Agreement between methods doesn't show that they're right.", "quantities": [{"quantity": "adsorption energy, in eV", "methods_and_checks": ["Plane-wave PAW DFT, with one adsorbate in a periodic slab's cell. A learned potential proposed the poses, r²SCAN+rVV10 relaxed the best, and the other functionals took its lowest structure, which they relaxed again on metals and left as it was elsewhere, so another form may be lower in them. Each value is for the lowest structure found in which the adsorbate stays whole, counted from the clean slab and the free adsorbate, and is negative for binding. A member that reacted in every start, or in effect in its lowest structure, is missing. Reactions weren't searched for and no barrier was calculated, so a member with no remark on a lower product may be only metastable too. Members can also differ in their cell, as each one's coverage shows, and unlike surfaces in their slab's thickness and in how fully they're ended. The methods beyond DFT are single points on r²SCAN+rVV10's structures. The RPA takes the whole slab and PBEsol's orbitals, and rSE adds renormalised single excitations. A CCSD(T)-corrected value is RPA+rSE's on the slab, or failing that r²SCAN+rVV10's, plus CCSD(T)'s difference from it on a capped cluster."], "members": [{"member": "SiH4", "note": "0.8 per nm²; H partly bonded to the surface's Si at 1.76 Å; the search also met a lower product of a reaction, at -3.73 eV in r²SCAN+rVV10; in r²SCAN+rVV10 its class is unchecked against measurements; in RPA+rSE its class is unchecked against measurements", "RPA+rSE": -0.57, "RPA": -0.47, "r²SCAN+rVV10": -0.64, "rev-vdW-DF2": -0.6, "RPBE-D3": -0.57, "HSE06-D3": -0.75, "ωB97M-V": -0.64}, {"member": "SiCl4", "note": "0.8 per nm²; Cl bonded to the surface's Si at 2.39 Å; the search also met a lower product of a reaction, at -6.64 eV in r²SCAN+rVV10; in r²SCAN+rVV10 its class is unchecked against measurements; in RPA+rSE its class is unchecked against measurements", "RPA+rSE": -0.73, "RPA": -0.61, "r²SCAN+rVV10": -0.8, "rev-vdW-DF2": -0.75, "RPBE-D3": -0.73, "HSE06-D3": -1.0, "ωB97M-V": -0.87}], "agreement": {"margin": 0.05, "all methods": {"on_each_member's_sign": {"agree": 2, "disagree": 0}, "on_each_pair's_order": {"agree": 1, "disagree": 0}}, "RPA against RPA+rSE": {"on_each_member's_sign": {"agree": 2, "disagree": 0}, "on_each_pair's_order": {"agree": 1, "disagree": 0}, "mean_difference": 0.11, "mean_absolute_difference_as_percent_of_the_mean_size": 16.9, "mean_absolute_difference_in_changes_between_members_as_percent_of_their_mean_size": 12.5}, "r²SCAN+rVV10 against RPA+rSE": {"on_each_member's_sign": {"agree": 2, "disagree": 0}, "on_each_pair's_order": {"agree": 1, "disagree": 0}, "mean_difference": -0.07, "mean_absolute_difference_as_percent_of_the_mean_size": 10.8, "mean_absolute_difference_in_changes_between_members_as_percent_of_their_mean_size": 0.0}, "rev-vdW-DF2 against RPA+rSE": {"on_each_member's_sign": {"agree": 2, "disagree": 0}, "on_each_pair's_order": {"agree": 1, "disagree": 0}, "mean_difference": -0.025, "mean_absolute_difference_as_percent_of_the_mean_size": 3.8, "mean_absolute_difference_in_changes_between_members_as_percent_of_their_mean_size": 6.3}, "RPBE-D3 against RPA+rSE": {"on_each_member's_sign": {"agree": 2, "disagree": 0}, "on_each_pair's_order": {"agree": 1, "disagree": 0}, "mean_difference": 0.0, "mean_absolute_difference_as_percent_of_the_mean_size": 0.0, "mean_absolute_difference_in_changes_between_members_as_percent_of_their_mean_size": 0.0}, "HSE06-D3 against RPA+rSE": {"on_each_member's_sign": {"agree": 2, "disagree": 0}, "on_each_pair's_order": {"agree": 1, "disagree": 0}, "mean_difference": -0.225, "mean_absolute_difference_as_percent_of_the_mean_size": 34.6, "mean_absolute_difference_in_changes_between_members_as_percent_of_their_mean_size": 56.2}, "ωB97M-V against RPA+rSE": {"on_each_member's_sign": {"agree": 2, "disagree": 0}, "on_each_pair's_order": {"agree": 1, "disagree": 0}, "mean_difference": -0.105, "mean_absolute_difference_as_percent_of_the_mean_size": 16.2, "mean_absolute_difference_in_changes_between_members_as_percent_of_their_mean_size": 43.7}}}]}